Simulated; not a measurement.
{"formula": "Ba2AuSn2", "space_group": "C2/m", "property": "plasma frequency and Fermi velocity", "method": {"name": "r²SCAN", "program": "The DFT code and BoltzTraP2 26.3.1", "known_error": "In our tests on 28 metals, its plasma frequencies missed the measured ones by 13% in the median and were mostly too high, most of all in the magnets Fe and FeSn, at 1.7 and 2.6 times the measured."}, "notes": ["BoltzTraP2 interpolated the bands from 514 irreducible k-points. The sums over the Fermi surface are at 300 K, without spin–orbit coupling. The plasma frequency is Drude's, unscreened. All electrons are taken to have one mean free path λ, which isn't calculated. Correlations that make electrons heavier are left out."], "caution": "The crystal's structure or ground state is in some doubt; see the notes after the results.", "values": {"plasma_frequency_eV": 1.93, "rms_fermi_velocity_1e5_m_per_s": 2.75, "resistivity_times_mean_free_path_1e-16_ohm_m2": 40.2, "lowest_plasma_frequency_eV": 1.29, "highest_plasma_frequency_eV": 2.54, "resistivity_times_mean_free_path_along_best_axis_1e-16_ohm_m2": 26.6, "resistivity_times_mean_free_path_along_worst_axis_1e-16_ohm_m2": 75.8}, "structure": {"cell": {"a": 12.777, "b": 4.859, "c": 13.28, "beta": 122.31}, "sites": [["Ba", "4i", 0.0613, 0, 0.3511], ["Ba", "4i", 0.2035, 0, 0.105], ["Au", "4i", 0.25, 0, 0.6898], ["Sn", "4i", 0.3705, 0, 0.4163], ["Sn", "4i", 0.5003, 0, 0.1123]], "relaxed_in": "r²SCAN", "starting_structure": "a guess, made by putting other elements into a known structure and scaling its cell"}, "ground_state": {"method": "r²SCAN", "program": "dft", "energy_above_hull_meV_per_atom": 36, "magnetic_order": "none"}, "notes_on_the_results": {"notes": ["The plasma frequency is 2.54 eV along b, 1.76 at 2° from the normal to the bc plane and 1.29 at 2° from c, with a root mean square of 1.93. On their own k-mesh, these sums have 0.66 states per eV and atom at the Fermi level.", "The resistivity times λ is 26.6 × 10⁻¹⁶ Ω m² along b, 42.1 at 10° from the normal to the bc plane and 75.8 at 10° from c, with a harmonic mean of 40.2.", "The remaining notes are on the crystal's structure and ground state.", "The crystal's relaxation moved far from the starting structure."]}, "run_times": {"this_property": ["r²SCAN single point with band energies, 5 runs (10 atoms, 128 k-points): from 11 s (bands at 162 k-points) to 38 s (bands at 320 k-points) on 16 vCPUs, summing to 1.7 min.", "BoltzTraP2, band interpolation and Boltzmann transport, 3 runs (10 atoms, 6 bands): from 2 s (69 irreducible k-points) to 3 s (514 irreducible k-points) on 4 vCPUs (Intel Xeon), summing to 7 s.", "Together these used 28 vCPU-minutes."]}}